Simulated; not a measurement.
{"material": "P4₂/mnm MgF₂(110) on Fm-3m Li₂Te(110)", "family": "junctions of semiconductors and insulators", "design": {"substrate": "Li2Te", "film": "MgF2", "fit": 1}, "method": "One abrupt interface between two stoichiometric slabs in vacuum, at 0 K, with the film strained to the substrate. Indices are on the axes of each space group's standard setting. Each crystal was relaxed beforehand in r²SCAN+rVV10 in VASP. The learned potential PET-MAD ranked its faces and endings, and with D3 chose the arrangement, and but for magnetic metals and some other magnets set the film's thinning and inner displacements and each slab's far face, which DFT holds as they are. r²SCAN+rVV10 in our DFT code (PAW, 480 eV, dipole correction) relaxed up to 6 Å on each side of the interface, and the same atoms of each slab alone, for up to three pairs of endings. The values are those of the pair with the highest work of separation less the cost of its two cuts, which is the potential's less what the bare slabs gain in DFT. Band edges are those of the unstrained bulk crystals in HSE06, plus any spin–orbit shift from r²SCAN in VASP, lined up by the atoms' potentials in each slab's middle, and followed to the interface along any field there.", "check_against_measurements": {"summary": "The valence offsets were compared with published measurements on 103 pairs, whatever face was measured, and the conduction offsets on 40, many of them derived from measured gaps. They were 0.91 and 0.93 eV off (root mean square). Half of the valence offsets were within 0.38 eV, but 19 missed by over 1 eV, and the worst by 3.9 eV. Sorted afterwards, those with a face that is said to be made neutral by a partly filled plane, or with a warning of a field, did no better than predicting no change, and those with a gap of over 6 eV were about 1.2 eV off. The work and the dipole are unchecked. About a fifth of the library was added after this comparison: most of its magnets, ordered alloys and semimetals, every crystal of over 24 atoms, and those with Pr, Nd or a noble gas.", "properties": {"valence offset": {"bar": "missed, with a mean error in a change of 0.92 eV, against a bar of 0.35 and 1.76 for predicting no change", "least_change_taken_as_resolved": "0.95 eV"}, "conduction offset": {"bar": "missed, with a mean error in a change of 0.70 eV, against a bar of 0.35 and 1.42 for predicting no change", "least_change_taken_as_resolved": "0.95 eV"}}}, "known_limit": "Our DFT code often warns that a k-mesh, which is shifted off Γ, lacks the crystal's symmetry. For 107 bulk crystals with that warning, the HSE06 gaps were within 0.1 eV of VASP's. Its effect on the slabs is untested.", "warnings": ["Nothing tests how far the two crystals would react in time, or whether this interface could be grown. Other faces, endings or oxygen contents can give very different values."], "substrate": {"formula": "Li2Te", "space_group": "Fm-3m", "lattice_lengths_A": [6.484, 6.484, 6.484], "face": "(110)", "cells_in_the_ending": 1, "outer_planes_before_relaxing": "Li₂Te, Li₂Te at 2.3 Å", "on_the_relaxed_bare_face": "each element's outermost atom lies at a depth of 0.0 Å for Te and 0.2 Å for Li", "hse06_gap_eV": 2.92, "r2scan_rvv10_gap_without_spin_orbit_coupling_eV": 2.86, "spin_orbit_coupling_included": true, "bare_ionisation_energy_eV": 5.32, "bare_electron_affinity_eV": 2.4}, "film": {"formula": "MgF2", "space_group": "P4_2/mnm", "lattice_lengths_A": [4.586, 4.586, 3.027], "face": "(110)", "cells_in_the_ending": 1, "outer_planes_before_relaxing": "F, Mg₂F₂ at 1.3 Å, F at 2.6 Å", "on_the_relaxed_bare_face": "each element's outermost atom lies at a depth of 0.0 Å for F and 1.1 Å for Mg", "note": "The lattice lengths are the unstrained crystal's, and the bare levels the strained film's.", "hse06_gap_eV": 9.63, "r2scan_rvv10_gap_without_spin_orbit_coupling_eV": 8.14, "spin_orbit_coupling_included": false, "bare_ionisation_energy_eV": 11.31, "bare_electron_affinity_eV": 1.68}, "fit": "3 cells of MgF₂(110) on 2 of Li₂Te(110), with [1-10] along [001], in 59.5 Å² and 156 atoms; the film is strained by +1.0% and +0.0% in the plane and −0.1% along its normal", "values": {"valence_offset_eV": -6.02, "conduction_offset_eV": 0.69, "work_of_separation_J_per_m2": 0.82, "shortest_distance_across_A": 2.07, "interface_dipole_eV": -0.03, "alignment": "straddling (type I), with the lower conduction edge in Li₂Te and the higher valence edge in Li₂Te"}, "standard_errors": {}, "definitions": {"valence_offset_eV": "The film's valence edge less the substrate's.", "conduction_offset_eV": "The film's conduction edge less the substrate's.", "work_of_separation_J_per_m2": "The energy to part the interface into two relaxed slabs, with the film still strained.", "shortest_distance_across_A": "The shortest distance between an atom of the substrate and one of the film.", "interface_dipole_eV": "How far joining raises the film's levels against the substrate's, from where a common vacuum level puts them."}, "search": ["the learned potential PET-MAD, with D3's dispersion, relaxed 32 placings, and has a work of separation of 0.92 J/m² for this one", "Li₂Te ends, before relaxing and in one cell of its face, in Li₂Te, Li₂Te at 2.3 Å", "MgF₂ ends, before relaxing and in one cell of its face, in F, Mg₂F₂ at 1.3 Å, F at 2.6 Å"], "other_endings": [], "bonding": "shortest distance across 2.07 Å (F–Li, the film's atom first); contacts within 1.17 times their covalent radii and 0.7 Å of both atoms' shortest: F–Li 6.7 per nm² at 2.07 Å, Mg–Te 5.0 per nm² at 2.83–3.19 Å", "structure": {"cell_A": [[0.0, 6.484, 0.0], [-9.17, 0.0, 0.0], [0.0, 0.0, 50.4]], "symbols": "Li Li Te Li Li Te Li Li Te Li Li Te Li Li Te Li Li Te Li Li Te Li Li Te Li Li Te Li Li Te Li Li Te Li Li Te Li Li Te Li Li Te Li Li Te Li Li Te F Mg Mg F F F F Mg Mg F F F F Mg Mg F F F F Mg Mg F F F F Mg Mg F F F F Mg Mg F F F F Mg Mg F F F F Mg Mg F F F F Mg Mg F F F F Mg Mg F F F F Mg Mg F F F F Mg Mg F F F F Mg Mg F F F F Mg Mg F F F F Mg Mg F F F F Mg Mg F F F F Mg Mg F F F F Mg Mg F F F", "substrate_atoms": 48, "positions_from_the_learned_potential_A": [[-4.58, 4.67, 7.24], [-4.58, 1.81, 7.23], [-2.28, 3.24, 7.06], [-2.29, 1.65, 9.34], [-2.29, 4.84, 9.33], [-4.58, 0.0, 9.32], [-4.58, 4.86, 11.63], [-4.58, 1.62, 11.63], [-2.29, 3.24, 11.63], [-2.29, 1.62, 13.92], [-2.29, 4.86, 13.92], [-4.58, 0.0, 13.92], [-4.58, 4.86, 16.21], [-4.58, 1.62, 16.21], [-2.29, 3.24, 16.21], [-2.29, 1.62, 18.51], [-2.29, 4.86, 18.51], [-4.58, 0.0, 18.51], [-4.59, 4.86, 20.8], [-4.59, 1.62, 20.8], [-2.32, 3.24, 20.75], [-2.32, 1.77, 23.17], [-2.32, 4.7, 23.16], [-4.6, 6.47, 23.02], [-9.16, 4.67, 7.24], [-9.16, 1.81, 7.23], [-6.87, 3.24, 7.06], [-6.88, 1.65, 9.34], [-6.88, 4.84, 9.33], [-9.17, 0.0, 9.32], [0.0, 4.86, 11.63], [0.0, 1.62, 11.63], [-6.88, 3.24, 11.63], [-6.88, 1.62, 13.92], [-6.88, 4.86, 13.92], [0.0, 0.0, 13.92], [0.0, 4.86, 16.21], [0.0, 1.62, 16.21], [-6.88, 3.24, 16.21], [-6.88, 1.62, 18.51], [-6.88, 4.86, 18.51], [0.0, 0.0, 18.51], [-0.01, 4.83, 20.77], [-0.01, 1.65, 20.78], [-6.86, 3.24, 20.75], [-6.87, 1.76, 23.16], [-6.87, 4.7, 23.16], [-0.01, 6.47, 22.88], [-6.14, 6.47, 43.34], [-6.13, 3.22, 41.94], [-7.66, 6.47, 42.2], [-7.66, 2.0, 42.15], [-7.66, 4.45, 42.16], [-6.14, 6.46, 40.79], [-6.13, 3.23, 40.04], [-6.13, 6.47, 38.82], [-7.66, 3.23, 38.75], [-7.66, 5.18, 38.79], [-7.66, 1.27, 38.79], [-6.13, 3.22, 37.5], [-6.13, 6.47, 36.81], [-6.13, 3.22, 35.54], [-7.66, 6.47, 35.54], [-7.66, 1.95, 35.54], [-7.66, 4.5, 35.54], [-6.13, 6.47, 34.26], [-6.13, 3.22, 33.57], [-6.13, 6.47, 32.3], [-7.66, 3.22, 32.3], [-7.66, 5.19, 32.3], [-7.66, 1.26, 32.3], [-6.13, 3.22, 31.03], [-6.13, 6.47, 30.34], [-6.13, 3.23, 29.05], [-7.67, 6.47, 29.08], [-7.66, 1.95, 29.04], [-7.67, 4.51, 29.03], [-6.15, 6.47, 27.81], [-6.15, 3.23, 27.04], [-6.09, 6.47, 25.9], [-7.7, 3.23, 25.82], [-7.59, 5.21, 25.72], [-7.59, 1.25, 25.72], [-6.24, 3.23, 24.4], [-0.02, 6.47, 43.34], [-0.02, 3.22, 41.94], [-1.55, 6.47, 42.2], [-1.55, 2.0, 42.15], [-1.55, 4.45, 42.16], [-0.02, 6.46, 40.79], [-0.02, 3.23, 40.04], [-0.02, 6.47, 38.82], [-1.55, 3.23, 38.75], [-1.55, 5.18, 38.79], [-1.55, 1.27, 38.79], [-0.02, 3.22, 37.5], [-0.02, 6.47, 36.81], [-0.02, 3.22, 35.54], [-1.55, 6.47, 35.54], [-1.55, 1.95, 35.54], [-1.55, 4.5, 35.54], [-0.02, 6.47, 34.26], [-0.02, 3.22, 33.57], [-0.02, 6.47, 32.3], [-1.55, 3.22, 32.3], [-1.55, 5.19, 32.3], [-1.55, 1.26, 32.3], [-0.02, 3.22, 31.03], [-0.02, 6.47, 30.34], [-0.02, 3.23, 29.08], [-1.54, 6.47, 29.07], [-1.55, 1.95, 29.04], [-1.55, 4.51, 29.03], [-0.02, 6.47, 27.71], [-0.02, 3.23, 27.12], [-0.02, 6.47, 25.71], [-1.52, 3.23, 25.83], [-1.62, 5.21, 25.72], [-1.62, 1.25, 25.71], [-0.02, 3.23, 24.59], [-3.08, 6.47, 43.34], [-3.08, 3.22, 41.94], [-4.61, 6.47, 42.2], [-4.6, 2.0, 42.15], [-4.6, 4.45, 42.16], [-3.08, 6.46, 40.79], [-3.08, 3.23, 40.04], [-3.08, 6.47, 38.82], [-4.61, 3.23, 38.75], [-4.61, 5.18, 38.79], [-4.61, 1.27, 38.79], [-3.08, 3.22, 37.5], [-3.08, 6.47, 36.81], [-3.08, 3.22, 35.54], [-4.61, 6.47, 35.54], [-4.61, 1.95, 35.54], [-4.61, 4.5, 35.54], [-3.08, 6.47, 34.26], [-3.08, 3.22, 33.57], [-3.08, 6.47, 32.3], [-4.61, 3.22, 32.3], [-4.61, 5.19, 32.3], [-4.61, 1.26, 32.3], [-3.08, 3.22, 31.03], [-3.08, 6.47, 30.34], [-3.08, 3.23, 29.05], [-4.61, 6.47, 29.1], [-4.61, 1.95, 29.03], [-4.61, 4.5, 29.03], [-3.06, 6.47, 27.81], [-3.06, 3.23, 27.04], [-3.13, 6.47, 25.89], [-4.61, 3.23, 25.73], [-4.61, 5.16, 25.96], [-4.61, 1.3, 25.96], [-2.96, 3.23, 24.4]], "relaxed_positions_A": [[-4.58, 4.67, 7.24], [-4.58, 1.81, 7.23], [-2.28, 3.24, 7.06], [-2.29, 1.65, 9.34], [-2.29, 4.84, 9.33], [-4.58, 0.0, 9.32], [-4.58, 4.86, 11.63], [-4.58, 1.62, 11.63], [-2.29, 3.24, 11.63], [-2.29, 1.62, 13.92], [-2.29, 4.86, 13.92], [-4.58, 0.0, 13.92], [-4.58, 4.86, 16.21], [-4.58, 1.62, 16.21], [-2.29, 3.24, 16.21], [-2.29, 1.62, 18.51], [-2.29, 4.86, 18.51], [-4.58, 0.0, 18.51], [-4.59, 4.86, 20.79], [-4.59, 1.61, 20.8], [-2.31, 3.24, 20.78], [-2.32, 1.77, 23.16], [-2.32, 4.71, 23.16], [-4.59, 6.48, 23.11], [-9.16, 4.67, 7.24], [-9.16, 1.81, 7.23], [-6.87, 3.24, 7.06], [-6.88, 1.65, 9.34], [-6.88, 4.84, 9.33], [-9.17, 0.0, 9.32], [0.0, 4.86, 11.63], [0.0, 1.62, 11.63], [-6.88, 3.24, 11.63], [-6.88, 1.62, 13.92], [-6.88, 4.86, 13.92], [0.0, 0.0, 13.92], [0.0, 4.86, 16.21], [0.0, 1.62, 16.21], [-6.88, 3.24, 16.21], [-6.88, 1.62, 18.51], [-6.88, 4.86, 18.51], [0.0, 0.0, 18.51], [-0.0, 4.84, 20.78], [-0.0, 1.64, 20.78], [-6.86, 3.24, 20.78], [-6.86, 1.77, 23.15], [-6.86, 4.71, 23.15], [-0.0, 6.48, 22.94], [-6.13, 6.48, 43.39], [-6.13, 3.23, 42.0], [-7.66, 6.47, 42.25], [-7.66, 2.01, 42.2], [-7.66, 4.45, 42.21], [-6.13, 6.47, 40.85], [-6.13, 3.24, 40.09], [-6.13, 6.47, 38.88], [-7.66, 3.23, 38.8], [-7.66, 5.19, 38.84], [-7.66, 1.27, 38.84], [-6.13, 3.23, 37.55], [-6.13, 6.47, 36.86], [-6.13, 3.23, 35.59], [-7.66, 6.47, 35.59], [-7.66, 1.96, 35.59], [-7.66, 4.51, 35.59], [-6.13, 6.47, 34.32], [-6.13, 3.23, 33.63], [-6.13, 6.47, 32.35], [-7.66, 3.23, 32.35], [-7.66, 5.2, 32.35], [-7.66, 1.26, 32.35], [-6.13, 3.23, 31.08], [-6.13, 6.47, 30.39], [-6.13, 3.23, 29.09], [-7.67, 6.47, 29.11], [-7.66, 1.95, 29.1], [-7.66, 4.51, 29.1], [-6.14, 6.47, 27.86], [-6.14, 3.23, 27.1], [-6.09, 6.48, 25.93], [-7.69, 3.23, 25.86], [-7.59, 5.21, 25.81], [-7.59, 1.25, 25.81], [-6.24, 3.23, 24.46], [-0.02, 6.48, 43.39], [-0.02, 3.23, 42.0], [-1.55, 6.47, 42.25], [-1.55, 2.01, 42.2], [-1.55, 4.45, 42.21], [-0.02, 6.47, 40.85], [-0.02, 3.24, 40.09], [-0.02, 6.47, 38.88], [-1.55, 3.23, 38.8], [-1.55, 5.19, 38.84], [-1.55, 1.27, 38.84], [-0.02, 3.23, 37.55], [-0.02, 6.47, 36.86], [-0.02, 3.23, 35.59], [-1.55, 6.47, 35.59], [-1.55, 1.96, 35.59], [-1.55, 4.51, 35.59], [-0.02, 6.47, 34.32], [-0.02, 3.23, 33.63], [-0.02, 6.47, 32.35], [-1.55, 3.23, 32.35], [-1.55, 5.2, 32.35], [-1.55, 1.26, 32.35], [-0.02, 3.23, 31.08], [-0.02, 6.47, 30.39], [-0.02, 3.23, 29.13], [-1.54, 6.47, 29.11], [-1.55, 1.95, 29.1], [-1.55, 4.51, 29.1], [-0.02, 6.47, 27.78], [-0.02, 3.23, 27.17], [-0.02, 6.47, 25.77], [-1.52, 3.23, 25.87], [-1.61, 5.21, 25.8], [-1.61, 1.25, 25.81], [-0.02, 3.23, 24.64], [-3.08, 6.48, 43.39], [-3.07, 3.23, 42.0], [-4.61, 6.47, 42.25], [-4.6, 2.01, 42.2], [-4.6, 4.45, 42.21], [-3.08, 6.47, 40.85], [-3.08, 3.24, 40.09], [-3.08, 6.47, 38.88], [-4.6, 3.23, 38.8], [-4.6, 5.19, 38.84], [-4.6, 1.27, 38.84], [-3.08, 3.23, 37.55], [-3.08, 6.47, 36.86], [-3.08, 3.23, 35.59], [-4.6, 6.47, 35.59], [-4.6, 1.96, 35.59], [-4.6, 4.51, 35.59], [-3.08, 6.47, 34.32], [-3.08, 3.23, 33.63], [-3.08, 6.47, 32.35], [-4.6, 3.23, 32.35], [-4.6, 5.2, 32.35], [-4.6, 1.26, 32.35], [-3.08, 3.23, 31.08], [-3.08, 6.47, 30.39], [-3.08, 3.23, 29.09], [-4.6, 6.47, 29.13], [-4.6, 1.95, 29.1], [-4.6, 4.51, 29.1], [-3.06, 6.47, 27.86], [-3.07, 3.23, 27.1], [-3.12, 6.48, 25.92], [-4.6, 3.23, 25.75], [-4.6, 5.16, 26.02], [-4.6, 1.3, 26.02], [-2.96, 3.23, 24.46]], "largest_force_eV_per_A": 0.06}, "run_times": ["structure search with the learned potential PET-MAD and D3 (156 atoms): 297 s on 16 vCPUs (AMD EPYC).", "r²SCAN+rVV10 potentials and edges of a bulk crystal in our DFT code, 2 runs (3 to 6 atoms): 3 to 5 s each on 16 vCPUs (AMD EPYC).", "HSE06 band edges of a bulk crystal in our DFT code, 2 runs (3 to 6 atoms): 5 to 6 s each on 16 vCPUs (Intel Xeon).", "r²SCAN+rVV10 relaxation of a slab in our DFT code, 3 runs (48 to 156 atoms): 29 to 694 s each on 16 vCPUs (AMD EPYC, Intel Xeon).", "r²SCAN+rVV10 single point of a slab in our DFT code, 3 runs (48 to 156 atoms): 22 to 205 s each on 16 vCPUs (AMD EPYC, Intel Xeon)."]}